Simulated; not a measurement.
{"series": "Adsorption of ammonia and the primary amines, RNH2, on TiN(111), with a full layer of O in the places of the next N", "what_changes": "the group R", "about": "These values are gathered from the members' own records, and the series may have further members that aren't given here. A pair of members is compared in the methods that have both. The methods disagree on it if two put it in opposite orders, each by more than any stated margin, and it's otherwise too close to tell if one is within that margin. Signs are counted likewise. A percentage is null where the mean size is within the margin. Agreement between methods doesn't show that they're right.", "quantities": [{"quantity": "adsorption energy, in eV", "methods_and_checks": ["Plane-wave PAW DFT, with one adsorbate in a periodic slab's cell. A learned potential proposed the poses, r²SCAN+rVV10 relaxed the best, and the other functionals took its lowest structure, which they relaxed again on metals and left as it was elsewhere, so another form may be lower in them. Each value is for the lowest structure found in which the adsorbate stays whole, counted from the clean slab and the free adsorbate, and is negative for binding. A member that reacted in every start, or in effect in its lowest structure, is missing. Reactions weren't searched for and no barrier was calculated, so a member with no remark on a lower product may be only metastable too. Members can also differ in their cell, as each one's coverage shows, and unlike surfaces in their slab's thickness and in how fully they're ended."], "members": [{"member": "NH3", "note": "1.1 per nm²; N bonded to the surface's Ti at 2.21 Å; its class is unchecked against measurements; its own record has a doubt", "r²SCAN+rVV10": -0.7, "rev-vdW-DF2": -0.61, "vdW-DF2": -1.09, "RPBE": -0.47}, {"member": "BuNH2", "note": "1.1 per nm²; N bonded to the surface's Ti at 2.13 Å, with 3 Ti–N bonds of the slab opened; its class is unchecked against measurements", "r²SCAN+rVV10": -1.13, "rev-vdW-DF2": -1.02, "vdW-DF2": -1.58}, {"member": "aniline", "note": "1.1 per nm²; C bonded to the surface's Ti at 2.45 Å, hydrogen-bonded, with 3 Ti–N bonds of the slab opened; its class is unchecked against measurements", "r²SCAN+rVV10": -0.92, "rev-vdW-DF2": -0.77, "vdW-DF2": -1.12}], "agreement": {"margin": 0.05, "all methods": {"on_each_member's_sign": {"agree": 3, "disagree": 0}, "on_each_pair's_order": {"agree": 2, "disagree": 0, "too_close_to_tell": 1}}, "rev-vdW-DF2 against r²SCAN+rVV10": {"on_each_member's_sign": {"agree": 3, "disagree": 0}, "on_each_pair's_order": {"agree": 3, "disagree": 0}, "mean_difference": 0.117, "mean_absolute_difference_as_percent_of_the_mean_size": 12.7, "mean_absolute_difference_in_changes_between_members_as_percent_of_their_mean_size": 14.0}, "vdW-DF2 against r²SCAN+rVV10": {"on_each_member's_sign": {"agree": 3, "disagree": 0}, "on_each_pair's_order": {"agree": 2, "disagree": 0, "too_close_to_tell": 1}, "mean_difference": -0.347, "mean_absolute_difference_as_percent_of_the_mean_size": 37.8, "mean_absolute_difference_in_changes_between_members_as_percent_of_their_mean_size": 58.1}}}]}